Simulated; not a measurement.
{"material": "Fm-3m MgS(100) on R-3m KErTe₂(11-20)", "family": "junctions of semiconductors and insulators", "design": {"substrate": "KErTe2", "film": "MgS", "fit": 1}, "method": "One abrupt interface between two stoichiometric slabs in vacuum, at 0 K, with the film strained to the substrate. Indices are on the axes of each space group's standard setting. Each crystal was relaxed beforehand in r²SCAN+rVV10 in VASP. The learned potential PET-MAD ranked its faces and endings, and with D3 chose the arrangement, and but for magnetic metals and some other magnets set the film's thinning and inner displacements and each slab's far face, which DFT holds as they are. r²SCAN+rVV10 in our DFT code (PAW, 480 eV, dipole correction) relaxed up to 6 Å on each side of the interface, and the same atoms of each slab alone, for up to three pairs of endings. The values are those of the pair with the highest work of separation less the cost of its two cuts, which is the potential's less what the bare slabs gain in DFT. Band edges are those of the unstrained bulk crystals in HSE06, plus any spin–orbit shift from r²SCAN in VASP, lined up by the atoms' potentials in each slab's middle, and followed to the interface along any field there.", "check_against_measurements": {"summary": "The valence offsets were compared with published measurements on 103 pairs, whatever face was measured, and the conduction offsets on 40, many of them derived from measured gaps. They were 0.91 and 0.93 eV off (root mean square). Half of the valence offsets were within 0.38 eV, but 19 missed by over 1 eV, and the worst by 3.9 eV. Sorted afterwards, those with a face that is said to be made neutral by a partly filled plane, or with a warning of a field, did no better than predicting no change, and those with a gap of over 6 eV were about 1.2 eV off. The work and the dipole are unchecked. About a fifth of the library was added after this comparison: most of its magnets, ordered alloys and semimetals, every crystal of over 24 atoms, and those with Pr, Nd or a noble gas.", "properties": {"valence offset": {"bar": "missed, with a mean error in a change of 0.92 eV, against a bar of 0.35 and 1.76 for predicting no change", "least_change_taken_as_resolved": "0.95 eV"}, "conduction offset": {"bar": "missed, with a mean error in a change of 0.70 eV, against a bar of 0.35 and 1.42 for predicting no change", "least_change_taken_as_resolved": "0.95 eV"}}}, "known_limit": "Where our DFT code holds a lanthanide's 4f shell in the core, it uses pslibrary's PAW files with an added f projector. That projector was set by agreement with VASP, so a repeat in VASP isn't wholly independent. Our DFT code often warns that a k-mesh, which is shifted off Γ, lacks the crystal's symmetry. For 107 bulk crystals with that warning, the HSE06 gaps were within 0.1 eV of VASP's. Its effect on the slabs is untested.", "warnings": ["The 4f electrons of Er are held in the core, as for a trivalent atom, by pslibrary's PAW files with an added f projector that was set by agreement with VASP.", "Nothing tests how far the two crystals would react in time, or whether this interface could be grown. Other faces, endings or oxygen contents can give very different values."], "substrate": {"formula": "KErTe2", "space_group": "R-3m", "lattice_lengths_A": [4.428, 4.428, 24.321], "face": "(11-20)", "cells_in_the_ending": 1, "outer_planes_before_relaxing": "KErTe₂, KErTe₂ at 2.2 Å", "on_the_relaxed_bare_face": "each element's outermost atom lies at a depth of 0.0 Å for K, 0.1 Å for Te and 0.7 Å for Er", "hse06_gap_eV": 1.65, "r2scan_rvv10_gap_without_spin_orbit_coupling_eV": 1.6, "spin_orbit_coupling_included": true, "bare_ionisation_energy_eV": 4.63, "bare_electron_affinity_eV": 2.98}, "film": {"formula": "MgS", "space_group": "Fm-3m", "lattice_lengths_A": [5.18, 5.18, 5.18], "face": "(100)", "cells_in_the_ending": 1, "outer_planes_before_relaxing": "MgS, MgS at 2.6 Å", "on_the_relaxed_bare_face": "each element's outermost atom lies at a depth of 0.0 Å for S and 0.2 Å for Mg", "note": "The lattice lengths are the unstrained crystal's, and the bare levels the strained film's.", "hse06_gap_eV": 3.83, "r2scan_rvv10_gap_without_spin_orbit_coupling_eV": 3.46, "spin_orbit_coupling_included": false, "bare_ionisation_energy_eV": 5.99, "bare_electron_affinity_eV": 2.16}, "fit": "9 cells of MgS(100) on 2 of KErTe₂(11-20), with [01-3] along [1-10-1], in 124.4 Å² and 198 atoms; the film is strained by +4.3% and −1.3% in the plane and −0.6% along its normal", "values": {"valence_offset_eV": -1.67, "conduction_offset_eV": 0.52, "work_of_separation_J_per_m2": 0.38, "shortest_distance_across_A": 2.84, "interface_dipole_eV": -0.31, "alignment": "straddling (type I), with the lower conduction edge in KErTe₂ and the higher valence edge in KErTe₂"}, "standard_errors": {}, "definitions": {"valence_offset_eV": "The film's valence edge less the substrate's.", "conduction_offset_eV": "The film's conduction edge less the substrate's.", "work_of_separation_J_per_m2": "The energy to part the interface into two relaxed slabs, with the film still strained.", "shortest_distance_across_A": "The shortest distance between an atom of the substrate and one of the film.", "interface_dipole_eV": "How far joining raises the film's levels against the substrate's, from where a common vacuum level puts them."}, "search": ["the learned potential PET-MAD, with D3's dispersion, relaxed 32 placings, and has a work of separation of 0.43 J/m² for this one", "KErTe₂ ends, before relaxing and in one cell of its face, in KErTe₂, KErTe₂ at 2.2 Å", "MgS ends, before relaxing and in one cell of its face, in MgS, MgS at 2.6 Å", "the potential has no spin, and was given Y in place of Er"], "other_endings": [], "bonding": "shortest distance across 2.84 Å (S–Er, the film's atom first); contacts within 1.17 times their covalent radii and 0.7 Å of both atoms' shortest: S–Er 1.6 per nm² at 2.84–2.87 Å, Mg–Te 2.4 per nm² at 2.91–3.16 Å, S–K 1.6 per nm² at 3.10–3.47 Å, Mg–K 2.4 per nm² at 3.41–3.80 Å, Mg–Er 0.8 per nm² at 3.52 Å", "structure": {"cell_A": [[2.557, 8.107, 0.0], [-12.784, 8.107, 0.0], [0.0, 0.0, 50.4]], "symbols": "K Er Te Te K Er Te Te K Er Te Te K Er Te Te K Er Te Te K Er Te Te K Er Te Te K Er Te Te K Er Te Te K Er Te Te K Er Te Te K Er Te Te K Er Te Te K Er Te Te K Er Te Te K Er Te Te K Er Te Te K Er Te Te Mg S Mg S Mg S Mg S Mg S Mg S Mg S Mg S Mg S Mg S Mg S Mg S Mg S Mg S Mg S Mg S Mg S Mg S Mg S Mg S Mg S Mg S Mg S Mg S Mg S Mg S Mg S Mg S Mg S Mg S Mg S Mg S Mg S Mg S Mg S Mg S Mg S Mg S Mg S Mg S Mg S Mg S Mg S Mg S Mg S Mg S Mg S Mg S Mg S Mg S Mg S Mg S Mg S Mg S Mg S Mg S Mg S Mg S Mg S Mg S Mg S Mg S Mg S", "substrate_atoms": 72, "positions_from_the_learned_potential_A": [[-12.78, 8.11, 6.91], [-2.55, 4.06, 7.51], [-2.4, 10.55, 6.97], [-0.15, 5.67, 6.97], [-1.28, 8.11, 9.23], [-11.5, 12.16, 9.17], [-1.21, 2.24, 9.38], [-3.91, 5.87, 9.38], [2.56, 8.11, 11.57], [-2.56, 4.05, 11.57], [-2.56, 10.46, 11.57], [-0.0, 5.75, 11.57], [-1.28, 8.11, 13.79], [1.28, 4.05, 13.79], [-1.28, 2.35, 13.79], [-3.84, 5.75, 13.79], [2.56, 8.11, 16.0], [-2.56, 4.05, 16.0], [-2.56, 10.46, 16.0], [-0.0, 5.75, 16.0], [-1.28, 8.11, 18.22], [1.28, 4.05, 18.22], [-1.28, 2.35, 18.22], [-3.84, 5.75, 18.22], [0.01, 0.04, 20.5], [-2.54, 4.05, 20.46], [-2.55, 10.44, 20.41], [-0.0, 5.8, 20.39], [-1.27, 8.19, 22.59], [1.25, 4.16, 22.74], [-1.27, 2.43, 22.75], [-3.89, 5.82, 22.6], [-5.0, 8.06, 24.88], [-2.55, 4.38, 24.83], [-2.3, 10.41, 24.9], [-0.04, 6.0, 24.76], [-5.11, 8.11, 6.91], [-7.67, 12.17, 7.51], [-10.07, 10.55, 6.97], [-7.82, 5.67, 6.97], [-8.95, 8.11, 9.23], [-6.39, 4.06, 9.17], [-6.32, 10.35, 9.38], [-9.02, 13.98, 9.38], [-5.11, 8.11, 11.57], [-7.67, 12.16, 11.57], [-10.23, 10.46, 11.57], [-7.67, 5.75, 11.57], [-8.95, 8.11, 13.79], [-3.84, 12.16, 13.79], [-6.39, 10.46, 13.79], [-8.95, 13.86, 13.79], [-5.11, 8.11, 16.0], [-7.67, 12.16, 16.0], [-10.23, 10.46, 16.0], [-7.67, 5.75, 16.0], [-8.95, 8.11, 18.22], [-3.84, 12.16, 18.22], [-6.39, 10.46, 18.22], [-8.95, 13.86, 18.22], [-5.14, 8.1, 20.4], [-7.66, 12.17, 20.47], [-10.23, 10.47, 20.47], [-7.66, 5.72, 20.48], [-8.94, 8.07, 22.83], [-3.8, 12.04, 22.81], [-6.4, 10.34, 22.69], [-8.92, 13.92, 22.71], [-12.75, 8.14, 24.98], [-7.7, 12.07, 24.8], [-10.29, 10.58, 24.88], [-7.73, 5.55, 24.91], [-0.39, 0.86, 43.31], [-10.62, 14.37, 43.49], [-10.62, 14.37, 40.9], [-8.06, 14.36, 40.82], [-10.62, 11.67, 38.27], [-10.62, 14.37, 38.27], [-10.62, 14.37, 35.7], [-0.39, 6.26, 35.7], [-10.62, 11.67, 33.12], [-10.62, 14.37, 33.12], [-10.64, 14.32, 30.47], [-10.6, 11.67, 30.41], [-10.66, 11.56, 27.71], [-10.54, 14.4, 27.85], [-2.95, 3.56, 43.31], [-0.39, 8.96, 43.49], [-0.39, 8.97, 40.9], [-0.39, 0.85, 40.82], [-0.39, 6.26, 38.27], [-0.39, 8.96, 38.27], [-0.39, 8.96, 35.7], [-2.95, 8.96, 35.7], [-0.39, 6.26, 33.12], [-0.39, 8.96, 33.12], [-0.42, 8.88, 30.5], [-0.43, 6.21, 30.38], [-0.39, 6.19, 27.67], [-0.42, 8.91, 27.93], [-0.39, 6.26, 43.31], [-0.39, 3.56, 43.49], [-0.39, 3.56, 40.9], [-10.62, 11.66, 40.82], [-0.39, 0.86, 38.27], [-0.39, 3.56, 38.27], [-0.39, 3.56, 35.7], [-2.95, 3.56, 35.7], [-0.39, 0.86, 33.12], [-0.39, 3.56, 33.12], [-0.38, 3.56, 30.47], [-0.41, 0.84, 30.63], [-0.42, 0.85, 28.23], [-0.45, 3.4, 27.81], [-5.51, 6.26, 43.31], [-5.51, 3.56, 43.49], [-5.51, 3.56, 40.9], [-2.95, 3.55, 40.82], [-2.95, 8.96, 38.27], [-5.51, 3.56, 38.27], [-5.51, 3.56, 35.7], [-5.51, 11.67, 35.7], [-2.95, 8.96, 33.12], [-5.51, 3.56, 33.12], [-5.53, 3.56, 30.6], [-2.95, 8.91, 30.47], [-2.94, 9.33, 27.84], [-5.57, 3.67, 28.13], [-2.95, 8.97, 43.31], [-2.95, 6.26, 43.49], [-2.95, 6.26, 40.9], [-0.39, 6.26, 40.82], [-2.95, 3.56, 38.27], [-2.95, 6.26, 38.27], [-2.95, 6.26, 35.7], [-5.51, 6.26, 35.7], [-2.95, 3.56, 33.12], [-2.95, 6.26, 33.12], [-2.93, 6.25, 30.66], [-2.94, 3.59, 30.58], [-3.01, 3.41, 28.14], [-3.05, 5.81, 27.19], [-8.06, 8.97, 43.31], [-8.06, 6.26, 43.49], [-8.06, 6.26, 40.9], [-5.51, 6.26, 40.82], [-5.51, 11.67, 38.27], [-8.06, 6.26, 38.27], [-8.06, 6.26, 35.7], [-8.06, 14.37, 35.7], [-5.51, 11.67, 33.12], [-8.06, 6.26, 33.12], [-8.05, 6.26, 30.62], [-5.55, 11.65, 30.55], [-5.46, 11.98, 28.03], [-8.06, 6.4, 28.17], [-5.51, 11.67, 43.31], [-5.51, 8.96, 43.49], [-5.51, 8.97, 40.9], [-2.95, 8.96, 40.82], [-5.51, 6.26, 38.27], [-5.51, 8.96, 38.27], [-5.51, 8.96, 35.7], [-8.06, 8.96, 35.7], [-5.51, 6.26, 33.12], [-5.51, 8.96, 33.12], [-5.47, 8.96, 30.49], [-5.44, 6.3, 30.56], [-5.49, 6.23, 28.06], [-5.45, 8.85, 27.83], [-10.62, 11.67, 43.31], [-10.62, 8.96, 43.49], [-10.62, 8.97, 40.9], [-8.06, 8.96, 40.82], [-8.06, 14.37, 38.27], [-10.62, 8.96, 38.27], [-10.62, 8.96, 35.7], [-0.39, 0.86, 35.7], [-8.06, 14.37, 33.12], [-10.62, 8.96, 33.12], [-10.61, 9.0, 30.55], [-8.08, 14.32, 30.62], [-8.04, 14.47, 28.18], [-10.61, 8.9, 28.0], [-8.06, 14.37, 43.31], [-8.06, 11.66, 43.49], [-8.06, 11.67, 40.9], [-5.51, 11.66, 40.82], [-8.06, 8.96, 38.27], [-8.06, 11.67, 38.27], [-8.06, 11.67, 35.7], [-10.62, 11.67, 35.7], [-8.06, 8.96, 33.12], [-8.06, 11.67, 33.12], [-8.07, 11.68, 30.6], [-8.04, 9.06, 30.57], [-8.03, 8.94, 28.1], [-7.91, 11.73, 27.59]], "relaxed_positions_A": [[-12.78, 8.11, 6.91], [-2.55, 4.06, 7.51], [-2.4, 10.55, 6.97], [-0.15, 5.67, 6.97], [-1.28, 8.11, 9.23], [-11.5, 12.16, 9.17], [-1.21, 2.24, 9.38], [-3.91, 5.87, 9.38], [2.56, 8.11, 11.57], [-2.56, 4.05, 11.57], [-2.56, 10.46, 11.57], [0.0, 5.75, 11.57], [-1.28, 8.11, 13.79], [1.28, 4.05, 13.79], [-1.28, 2.35, 13.79], [-3.84, 5.75, 13.79], [2.56, 8.11, 16.0], [-2.56, 4.05, 16.0], [-2.56, 10.46, 16.0], [0.0, 5.75, 16.0], [-1.28, 8.11, 18.22], [1.28, 4.05, 18.22], [-1.28, 2.35, 18.22], [-3.84, 5.75, 18.22], [0.01, 0.04, 20.47], [-2.54, 4.05, 20.4], [-2.55, 10.46, 20.4], [-0.0, 5.78, 20.38], [-1.26, 8.19, 22.55], [1.25, 4.15, 22.67], [-1.27, 2.46, 22.71], [-3.91, 5.82, 22.54], [-4.98, 8.06, 24.82], [-2.57, 4.39, 24.7], [-2.27, 10.45, 24.86], [-0.05, 5.96, 24.71], [-5.11, 8.11, 6.91], [-7.67, 12.17, 7.51], [-10.07, 10.55, 6.97], [-7.82, 5.67, 6.97], [-8.95, 8.11, 9.23], [-6.39, 4.06, 9.17], [-6.32, 10.35, 9.38], [-9.02, 13.98, 9.38], [-5.11, 8.11, 11.57], [-7.67, 12.16, 11.57], [-10.23, 10.46, 11.57], [-7.67, 5.75, 11.57], [-8.95, 8.11, 13.79], [-3.84, 12.16, 13.79], [-6.39, 10.46, 13.79], [-8.95, 13.86, 13.79], [-5.11, 8.11, 16.0], [-7.67, 12.16, 16.0], [-10.23, 10.46, 16.0], [-7.67, 5.75, 16.0], [-8.95, 8.11, 18.22], [-3.84, 12.16, 18.22], [-6.39, 10.46, 18.22], [-8.95, 13.86, 18.22], [-5.15, 8.11, 20.35], [-7.67, 12.16, 20.4], [-10.22, 10.49, 20.46], [-7.66, 5.7, 20.48], [-8.93, 8.05, 22.8], [-3.81, 12.04, 22.74], [-6.39, 10.35, 22.65], [-8.92, 13.89, 22.68], [-12.76, 8.13, 24.91], [-7.7, 12.06, 24.69], [-10.28, 10.6, 24.83], [-7.72, 5.47, 24.91], [-0.4, 0.85, 43.28], [-10.62, 14.36, 43.46], [-10.62, 14.37, 40.86], [-8.07, 14.36, 40.79], [-10.62, 11.66, 38.24], [-10.62, 14.36, 38.24], [-10.62, 14.36, 35.67], [-0.4, 6.26, 35.67], [-10.62, 11.66, 33.09], [-10.62, 14.36, 33.09], [-10.65, 14.31, 30.41], [-10.6, 11.66, 30.4], [-10.67, 11.56, 27.61], [-10.55, 14.4, 27.83], [-2.95, 3.56, 43.28], [-0.4, 8.96, 43.46], [-0.4, 8.96, 40.86], [-0.4, 0.85, 40.79], [-0.4, 6.26, 38.24], [-0.4, 8.96, 38.24], [-0.4, 8.96, 35.67], [-2.95, 8.96, 35.67], [-0.4, 6.26, 33.09], [-0.4, 8.96, 33.09], [-0.43, 8.88, 30.45], [-0.44, 6.21, 30.37], [-0.41, 6.18, 27.59], [-0.43, 8.91, 27.9], [-0.4, 6.26, 43.28], [-0.4, 3.55, 43.46], [-0.4, 3.56, 40.86], [-10.62, 11.66, 40.79], [-0.4, 0.85, 38.24], [-0.4, 3.55, 38.24], [-0.4, 3.55, 35.67], [-2.95, 3.55, 35.67], [-0.4, 0.85, 33.09], [-0.4, 3.55, 33.09], [-0.39, 3.56, 30.41], [-0.41, 0.83, 30.6], [-0.42, 0.84, 28.18], [-0.45, 3.4, 27.81], [-5.51, 6.26, 43.28], [-5.51, 3.55, 43.46], [-5.51, 3.56, 40.86], [-2.95, 3.55, 40.79], [-2.95, 8.96, 38.24], [-5.51, 3.55, 38.24], [-5.51, 3.55, 35.67], [-5.51, 11.66, 35.67], [-2.95, 8.96, 33.09], [-5.51, 3.55, 33.09], [-5.54, 3.56, 30.56], [-2.95, 8.9, 30.45], [-2.93, 9.35, 27.75], [-5.58, 3.67, 28.11], [-2.95, 8.96, 43.28], [-2.95, 6.25, 43.46], [-2.95, 6.26, 40.86], [-0.4, 6.25, 40.79], [-2.95, 3.55, 38.24], [-2.95, 6.26, 38.24], [-2.95, 6.26, 35.67], [-5.51, 6.26, 35.67], [-2.95, 3.55, 33.09], [-2.95, 6.26, 33.09], [-2.93, 6.25, 30.6], [-2.95, 3.58, 30.53], [-3.02, 3.42, 28.05], [-3.05, 5.81, 27.12], [-8.07, 8.96, 43.28], [-8.07, 6.25, 43.46], [-8.07, 6.26, 40.86], [-5.51, 6.25, 40.79], [-5.51, 11.66, 38.24], [-8.07, 6.26, 38.24], [-8.07, 6.26, 35.67], [-8.07, 14.36, 35.67], [-5.51, 11.66, 33.09], [-8.07, 6.26, 33.09], [-8.05, 6.26, 30.57], [-5.55, 11.66, 30.51], [-5.46, 12.01, 27.9], [-8.07, 6.41, 28.15], [-5.51, 11.66, 43.28], [-5.51, 8.96, 43.46], [-5.51, 8.96, 40.86], [-2.95, 8.95, 40.79], [-5.51, 6.26, 38.24], [-5.51, 8.96, 38.24], [-5.51, 8.96, 35.67], [-8.07, 8.96, 35.67], [-5.51, 6.26, 33.09], [-5.51, 8.96, 33.09], [-5.48, 8.97, 30.42], [-5.44, 6.3, 30.53], [-5.49, 6.22, 28.0], [-5.45, 8.83, 27.79], [-10.63, 11.66, 43.28], [-10.62, 8.96, 43.46], [-10.62, 8.96, 40.86], [-8.07, 8.95, 40.79], [-8.07, 14.36, 38.24], [-10.62, 8.96, 38.24], [-10.62, 8.96, 35.67], [-0.4, 0.85, 35.67], [-8.07, 14.36, 33.09], [-10.62, 8.96, 33.09], [-10.62, 8.99, 30.49], [-8.09, 14.32, 30.58], [-8.04, 14.45, 28.11], [-10.62, 8.9, 27.97], [-8.07, 14.37, 43.28], [-8.07, 11.66, 43.46], [-8.07, 11.66, 40.86], [-5.51, 11.66, 40.79], [-8.07, 8.96, 38.24], [-8.07, 11.66, 38.24], [-8.07, 11.66, 35.67], [-10.62, 11.66, 35.67], [-8.07, 8.96, 33.09], [-8.07, 11.66, 33.09], [-8.07, 11.68, 30.55], [-8.04, 9.06, 30.53], [-8.04, 8.96, 28.04], [-7.92, 11.73, 27.53]], "largest_force_eV_per_A": 0.037}, "run_times": ["structure search with the learned potential PET-MAD and D3 (198 atoms): 121 s on 16 vCPUs (Intel Xeon).", "r²SCAN+rVV10 potentials and edges of a bulk crystal in our DFT code, 2 runs (2 to 4 atoms): 3 to 7 s each on 16 vCPUs (AMD EPYC).", "HSE06 band edges of a bulk crystal in our DFT code (4 atoms): 27 s on 16 vCPUs (AMD EPYC).", "HSE06 band edges of a bulk crystal in our DFT code (2 atoms): 4 s on 16 vCPUs (AMD EPYC).", "r²SCAN+rVV10 relaxation of a slab in our DFT code, 3 runs (72 to 198 atoms): 79 to 1,059 s each on 16 vCPUs (Intel Xeon).", "r²SCAN+rVV10 single point of a slab in our DFT code, 3 runs (72 to 198 atoms): 63 to 371 s each on 16 vCPUs (AMD EPYC, Intel Xeon)."]}